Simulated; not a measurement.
{"formula": "VPt5Ge", "space_group": "P4/mmm", "property": "orbital make-up of the electronic states", "method": {"name": "r²SCAN, with Löwdin's projections of the states", "program": "our DFT code", "known_error": "In our tests on 61 crystals, our DFT code and VASP agreed within 0.05 eV on a centre and 1 point on a share nine times in ten, but another choice of orbitals often changes a share by 10 to 60% of itself, and typically moves a centre by 0.1 eV, or by 0.3 for an early metal's d and 0.7 for a metal's p."}, "notes": ["Our DFT code projects the states on free atoms' orbitals, made orthogonal by Löwdin's method, and our own script averages over energy, so counts and shares are approximate.", "A shell's centre is the mean energy of the middle 80% of its filled states, over all its element's atoms, and its marks are the means around their 10% and 90% points. Its count includes its share of the bonds, so a formally empty shell has one too.", "Energies are from the Fermi level, and states are counted down to −12 eV, or −17 for V 3d, Ge 4s and Ge 4p. A shell may have gaps between its marks, so its centre is a mean and needn't be a level. Weight in a distant band can pull a mark far out, and the centre too.", "Densities of states are of both spins, and are converged to about 5%, except beside narrow peaks and in dips. Those at the Fermi level are averaged over about 0.1 eV, so beside a steep edge they take in its tail.", "The rest of the states lies in shells that aren't named, such as most elements' outer s, or in no orbital, as between the atoms. Most metals' empty p shells aren't projected on, so their neighbours' counts and shares take in part of that weight.", "These states are calculated without spin–orbit coupling, which would split Pt 5d.", "The remaining notes are on the crystal's structure and ground state.", "r²SCAN can give a metal moments that are too large, or that the real one lacks, and can choose the wrong order."], "caution": "The crystal's structure or ground state is in some doubt; see the notes after the results.", "structure": {"cell": {"a": 3.945, "c": 7.001}, "sites": [["V", "1a", 0, 0, 0], ["Pt", "1c", 0.5, 0.5, 0], ["Pt", "4i", 0, 0.5, 0.2745], ["Ge", "1d", 0.5, 0.5, 0.5]], "relaxed_in": "r²SCAN", "starting_structure": "a guess, made by putting other elements into another crystal's structure, and relaxing or resizing it with learned potentials"}, "values": {"filled_shells": {"V 3d": {"electrons_per_atom": 3.7, "centre_eV": -2.48, "lower_mark_eV": -5.6, "upper_mark_eV": -0.4}, "Pt 5d": {"electrons_per_atom": 9.0, "centre_eV": -3.79, "lower_mark_eV": -6.2, "upper_mark_eV": -1.4}, "Ge 4s": {"electrons_per_atom": 1.4, "centre_eV": -10.22, "lower_mark_eV": -11.8, "upper_mark_eV": -3.6}, "Ge 4p": {"electrons_per_atom": 2.9, "centre_eV": -5.0, "lower_mark_eV": -7.7, "upper_mark_eV": -1.5}}, "states_at_the_fermi_level_per_eV_per_atom": 0.28, "mean_states_per_eV_per_atom_in_ranges_from_the_fermi_level": {"−1.5 to 0 eV": 0.62, "−0.3 to 0 eV": 0.3, "0 to 0.3 eV": 0.35, "0 to 1.5 eV": 0.72}, "shares_at_the_fermi_level_percent": {"Pt 5d": 52, "V 3d": 34, "Ge 4p": 4, "Ge 4s": 1, "the rest": 9}, "states_at_the_fermi_level_per_eV_per_atom_of_its_element": {"V 3d": 0.66, "Pt 5d": 0.2, "Ge 4s": 0.013, "Ge 4p": 0.084}}, "ground_state": {"method": "r²SCAN", "program": "our DFT code", "energy_above_hull_meV_per_atom": 0, "magnetic_order": "ferromagnetic", "kind_of_order_is_decided_in_this_method": false}, "notes_on_the_results": {"notes": ["Within 1.5 eV of the Fermi level the density of states, per eV and atom and averaged over about 0.1 eV, is highest (1.00) at +1.30 eV. Within 1.5 eV of the Fermi level it is lowest (0.27) at −0.05 eV.", "The remaining notes are on the crystal's structure and ground state.", "The magnetic order is undecided, since the lowest states are too close to rank with confidence."]}, "run_times": {"this_property": ["Our DFT code, r²SCAN single point with density of states (7 atoms, 405 k-points, 2,890-point k-mesh for the density of states, spin-polarised): 26 s on 16 vCPUs (AMD EPYC)."]}}